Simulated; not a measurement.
{"formula": "Fr2ZrS3", "space_group": "Cmcm", "property": "relaxed structure and formation energy", "method": {"name": "r²SCAN+rVV10", "program": "dft", "known_error": "On compounds with a large volume per atom in our tests, it missed measured formation enthalpies by 0.06 eV per atom and volumes by 1.7% on average."}, "notes": ["A learned potential took the relaxation's first steps, and DFT finished it. No distortion of lower symmetry was looked for, except any that an order of spins or orbitals brings, so the crystal may be unstable against one.", "The values with spin–orbit coupling rest on a further run, with no atom moved. All the others leave it out.", "The hull is built from a list of measured and predicted phases of these elements, in the same method. Most of those were relaxed by a learned potential and then loosely by DFT, which in a few left the potential's cell as it was.", "A label such as S1 counts that element's sites, in the structure's order.", "Our list of phases has no other structure of this formula, so none was compared.", "Nearly all the compounds of Fr from which the hull is built are copies of like elements' compounds, so a missing competing phase is likelier than usual.", "Francium has no stable isotope, so this crystal is radioactive.", "The gap in r²SCAN+rVV10 is typically 20 to 30% too narrow, by our tests."], "values": {"formation_energy_eV_per_atom": -1.738, "energy_above_hull_meV_per_atom": 0, "band_gap_eV": 2.18, "gap_is_direct": true, "least_direct_gap_eV": 2.18, "density_g_per_cm3": 5.09, "volume_Å3_per_atom": 34.42, "magnetic_order": "none", "formation_energy_with_spin_orbit_eV_per_atom": -1.741, "band_gap_with_spin_orbit_eV": 2.17, "least_direct_gap_with_spin_orbit_eV": 2.17, "dimensions_of_bonding": 3, "is_polar": false, "nearest_neighbours_Å": {"Zr–S": 2.36, "Fr–S": 3.56}, "neighbours": {"Fr": "7 S (2 at 3.56, 3 at 3.62 and 2 at 3.99 Å) [1 more S at 4.75 Å]", "Zr": "5 S (1 at 2.36 and 4 at 2.53 Å) [ZrS₅ square pyramid]", "S1": "1 Zr at 2.36 Å and 6 Fr (2 at 3.62 and 4 at 3.99 Å)", "S2": "2 Zr at 2.53 Å (95° apart) and 4 Fr (2 at 3.56 and 2 at 3.62 Å)"}, "shortest_distances_of_other_pairs_Å": {"Zr–Zr": 3.75}, "lowest_mixture_of_other_formulas": [{"formula": "Fr4ZrS4", "space_group": "P4_2/nmc", "share_of_atoms": 0.686, "formation_energy_eV_per_atom": -1.571, "structure_is_by_analogy": true}, {"formula": "FrZr4S8", "space_group": "R-3m", "share_of_atoms": 0.277, "formation_energy_eV_per_atom": -1.829, "structure_is_by_analogy": true}, {"formula": "Fr4Zr3S14", "space_group": "C2/c", "share_of_atoms": 0.037, "formation_energy_eV_per_atom": -1.318, "structure_is_by_analogy": true}], "energy_above_that_mixture_meV_per_atom": -105}, "structure": {"cell": {"a": 12.953, "b": 9.289, "c": 6.865}, "sites": [["Fr", "8g", 0.1563, 0.1584, 0.25], ["Zr", "4c", 0, 0.581, 0.25], ["S", "4c", 0, 0.8355, 0.25], ["S", "8e", 0.3685, 0, 0]], "relaxed_in": "r²SCAN+rVV10", "before_relaxation": {"source": "a guess, made by putting other elements into another crystal's structure, with its cell estimated from like compounds, by learned potentials and a fit to DFT's volumes", "space_group": "Cmcm", "cell": {"a": 13.046, "b": 9.33, "c": 6.974}, "sites": [["Fr", "8g", 0.1576, 0.1596, 0.25], ["Zr", "4c", 0, 0.5821, 0.25], ["S", "4c", 0, 0.8389, 0.25], ["S", "8e", 0.3678, 0, 0]]}}, "notes_on_the_results": {"notes": ["Through its 5 S, Zr shares edges with 2 Zr. That count leaves out Fr.", "The formation energy is relative to bcc Fr (a calculated form, as the solid has never been made), ω-Zr (lower in r²SCAN+rVV10 than its usual form) and orthorhombic S₈.", "The relaxed crystal is itself among the listed phases, one built by analogy with a form of Cs₂TiS₃.", "No moments survive from a start with parallel spins.", "The band gap is direct, at the zone-boundary point k = (1, 0, 0). Here k is in the reciprocal axes of the conventional cell."]}, "run_times": {"relaxation_and_ground_state": ["The learned potential PET-MAD, first guess at the structure, which DFT may not use (12 atoms): 12 s on 4 vCPUs (AMD EPYC).", "r²SCAN+rVV10 single point, 3 runs (12 atoms): from 21 s (90 k-points) to 36 s (3×3×3 k-mesh) on 4 vCPUs, summing to 93 s.", "r²SCAN+rVV10 relaxation (12 atoms, 24 k-points, 6 steps): 66 s on 4 vCPUs (AMD EPYC).", "r²SCAN+rVV10 single point with band energies (12 atoms, 24 k-points, bands at 58 k-points): 25 s on 16 vCPUs (Intel Xeon).", "r²SCAN+rVV10 single point with band energies (12 atoms, 24 k-points, bands at 4 k-points): 34 s on 4 vCPUs (Intel Xeon).", "r²SCAN+rVV10+SOC single point with band energies (12 atoms, 3×3×3 k-mesh, bands at 10 k-points): 74 s on 16 vCPUs (Intel Xeon).", "Together these used 40 vCPU-minutes."]}}